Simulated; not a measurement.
{"property": "ideal tensile strength", "host": "NiGe", "host_structure": "MnP-type", "load": "tension along [0 0 1]", "series": ["Ideal strengths of MnP-type NiGe", "The ideal strength of MnP-type crystals in tension along [0 0 1]"], "definition": "The crystal is stretched along [0 0 1], which is z, with its atoms and the other five stresses relaxed. The x axis is along [1 0 0]. The ideal strength is the first peak of the true stress against the engineering strain, along a path that keeps the cell's periodicity and the symmetry that the load leaves. It is an upper bound for a crystal with no defects, and real ones usually fail far below it.", "method": "r²SCAN, PBEsol and RPBE each relaxed the crystal and followed its own path, in VASP 6.6.1 (a patched build), in a cell of 8 atoms with 864 k-points and Methfessel–Paxton smearing of 0.2 eV. All values are from plane waves to 600 eV and the PAW datasets Ni_sv_GW and Ge_d_GW. Stresses were corrected for the basis's Pulay stress. An optimiser of ours relaxed whatever the load's symmetry leaves free, until what was left should change the stress by about 1% or 0.02 GPa, though a point, even the peak, can be some 6% high where the crystal is about to give way. The highest point was then nudged, within that symmetry, and relaxed again more tightly. A fall of under 2% or 0.12 GPa isn't counted as a peak. The peak is the highest calculated point, so its strain can be off by half a step, and its stress can be about 2% low. The runs had no spin, and at the highest stress a start from parallel moments found no lower state. r²SCAN's path was tested near its highest stress, and further back if it was unstable there. The test took the phonons by finite displacements (Phonopy), at the 4 wavevectors of a supercell of 32 atoms with 108 k-points, and long waves in every direction from the elastic constants under that stress. It misses instabilities at other wavevectors, and any that has healed by that strain. Wavevectors are in the conventional cell's reciprocal vectors. There is no spin–orbit coupling, zero-point motion or temperature.", "known_errors": "On the cases calculated so far, the main method missed its check against published measurements, most of them taken from abstracts or at second hand: the limit in tension should be at least the strength of the best whiskers, nanowires and sheets, and was 2.4 times that at the median of 31 axes. But it was over 10% below in 5, mostly fcc metals along [1 1 0], whose measurements are themselves doubtful. Over all, the order was right in 84% of the pairs whose measurements differ by over 30%. In a sample of cases, a finer k-mesh with less smearing moved most peaks by under 1%, but several metals' by up to 7%. Where a curve pauses, the mesh can also decide whether that pause counts as the first peak, and so change the value severalfold. Single points in a second code, our DFT code, on the same structures gave most peak stresses within 2%, and all over 1 GPa within 6%. A metal's first slope is less certain than its peak. ", "peak_stress_GPa": {"r2SCAN": 7.14, "PBEsol": 8.07, "RPBE": 6.59}, "strain_at_the_peak_percent": {"r2SCAN": 8.5, "PBEsol": 10.0, "RPBE": 10.0}, "how_the_path_ends": {"r2SCAN, PBEsol and RPBE": "The stress passes through a smooth peak."}, "earlier_instability": "In r²SCAN no tested phonon or long wave is clearly unstable at a strain of 8.1%, where the stress is 98% of its highest.", "peak_stress_over_modulus_under_this_load_r2SCAN": 0.053, "unstrained_crystal": {"space_group": "Pnma (62)", "conventional_cell_to_which_the_indices_refer": {"r2SCAN": {"a_ang": 5.311, "b_ang": 3.453, "c_ang": 5.795}, "PBEsol": {"a_ang": 5.313, "b_ang": 3.452, "c_ang": 5.728}, "RPBE": {"a_ang": 5.435, "b_ang": 3.527, "c_ang": 5.887}}, "structure_r2SCAN": {"cell_ang": [[5.311, 0.0, 0.0], [0.0, 3.453, 0.0], [0.0, 0.0, 5.795]], "atoms_ang": ["Ni 0.028 0.863 1.113", "Ni 2.627 2.590 4.010", "Ni 5.282 2.590 4.682", "Ni 2.684 0.863 1.785", "Ge 1.010 0.863 3.397", "Ge 1.646 2.590 0.500", "Ge 4.301 2.590 2.397", "Ge 3.665 0.863 5.295"]}}, "path_r2SCAN": {"columns": ["strain_percent", "stress_GPa", "energy_meV_per_atom", "volume_change_percent", "strain_along_x_percent", "strain_along_y_percent", "the_Ni–Ni_bond_that_stretches_most_ang"], "rows": ["0.0 | 0.01 | 0.0 | 0.0 | 0.0 | 0.0 | 2.817", "1.0 | 1.14 | 0.5 | 0.4 | -0.2 | -0.4 | 2.845", "2.5 | 3.04 | 3.1 | 1.0 | -0.5 | -1.0 | 2.881", "5.0 | 5.25 | 11.4 | 1.9 | -0.8 | -2.2 | 2.95", "6.2 | 6.14 | 17.0 | 2.3 | -1.4 | -2.3 | 3.003", "6.9 | 6.44 | 20.2 | 2.6 | -1.8 | -2.3 | 3.036", "7.5 | 6.59 | 23.4 | 2.8 | -2.2 | -2.2 | 3.075", "8.1 | 7.02 | 26.7 | 3.0 | -2.5 | -2.3 | 3.102", "8.5 | 7.14 | 28.5 | 3.1 | -2.6 | -2.3 | 3.119", "8.8 | 7.03 | 30.2 | 3.2 | -2.9 | -2.3 | 3.139", "9.1 | 6.46 | 31.9 | 3.3 | -3.4 | -1.9 | 3.187", "9.4 | 1.06 | 27.9 | 3.7 | -8.1 | 3.2 | 3.557", "10.0 | 1.61 | 28.5 | 3.9 | -8.2 | 2.8 | 3.573"]}, "tests_of_stability_r2SCAN": {"columns": ["strain_percent", "lowest_phonon", "stiffness_of_the_softest_long_wave_GPa"], "rows": ["8.1 | 0.51 THz at q = (0.5, 0, 0.5) | 8.0"]}, "path_PBEsol_strain_percent_and_stress_GPa": "0.0 -0.02; 1.0 1.3; 2.5 2.97; 5.0 5.15; 7.5 7.21; 8.8 7.8; 9.4 7.95; 10.0 8.07; 10.6 7.93; 11.2 1.66; 12.5 2.38", "path_RPBE_strain_percent_and_stress_GPa": "0.0 0.01; 1.0 0.95; 2.5 2.17; 5.0 4.21; 7.5 5.95; 8.8 6.46; 10.0 6.59; 10.6 6.45; 11.2 1.54; 12.5 2.26", "at_the_highest_stress_r2SCAN": {"space_group": "Pnma (62)", "stresses_xx_yy_zz_yz_xz_xy_GPa_tension_positive": [0.02, 0.0, 7.14, 0.0, 0.0, 0.0], "bonds_in_the_cell_with_their_lengths_unstrained_and_here_ang": ["4 Ni–Ni: 2.82 to 3.12", "4 Ni–Ge: 2.32 to 2.36", "4 Ni–Ge: 2.49 to 2.52", "8 Ni–Ge: 2.39 to 2.41", "8 Ni–Ge: 2.44 to 2.43", "4 Ni–Ni: 2.74 to 2.64"], "structure": {"cell_ang": [[5.171, 0.0, 0.0], [0.0, 3.372, 0.0], [0.0, 0.0, 6.284]], "atoms_ang": ["Ni 0.011 0.843 1.312", "Ni 2.575 2.529 4.454", "Ni 5.161 2.529 4.972", "Ni 2.596 0.843 1.830", "Ge 1.042 0.843 3.611", "Ge 1.543 2.529 0.469", "Ge 4.129 2.529 2.673", "Ge 3.628 0.843 5.815"]}}, "run_times": ["r²SCAN relaxation of the crystal, in VASP (8 atoms): 1,805 s on 32 vCPUs (AMD EPYC).", "r²SCAN relaxations along the path, in VASP, 6 runs (8 atoms): 1,123 to 3,248 s each on 32 vCPUs (AMD EPYC, Intel Xeon).", "r²SCAN single point at the peak, and a trial of moments, in VASP (8 atoms): 583 s on 32 vCPUs (AMD EPYC).", "r²SCAN phonons and stiffness of the unstrained crystal, in VASP (32 atoms): 21,262 s on 32 vCPUs (Intel Xeon).", "r²SCAN phonons and stiffness of the strained crystal, in VASP (32 atoms): 26,651 s on 32 vCPUs (Intel Xeon).", "PBEsol relaxation of the crystal, in VASP (8 atoms): 539 s on 32 vCPUs (AMD EPYC).", "PBEsol relaxations along the path, in VASP, 3 runs (8 atoms): 361 to 1,785 s each on 32 vCPUs (AMD EPYC, Intel Xeon).", "RPBE relaxation of the crystal, in VASP (8 atoms): 363 s on 32 vCPUs (AMD EPYC).", "RPBE relaxations along the path, in VASP, 4 runs (8 atoms): 458 to 2,443 s each on 32 vCPUs (AMD EPYC, Intel Xeon)."]}